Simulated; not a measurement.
{"material": "P2₁/m TiS₃(001) on I4/mmm Ca₄Bi₂O(001)", "family": "junctions of semiconductors and insulators", "design": {"substrate": "Ca4Bi2O", "film": "TiS3", "fit": 1}, "method": "One abrupt interface between two stoichiometric slabs in vacuum, at 0 K, with the film strained to the substrate. Indices are on the axes of each space group's standard setting. Each crystal was relaxed beforehand in r²SCAN+rVV10 in VASP. The learned potential PET-MAD ranked its faces and endings, and with D3 chose the arrangement, and but for magnetic metals and some other magnets set the film's thinning and inner displacements and each slab's far face, which DFT holds as they are. r²SCAN+rVV10 in our DFT code (PAW, 480 eV, dipole correction) relaxed up to 6 Å on each side of the interface, and the same atoms of each slab alone, for up to three pairs of endings. The values are those of the pair with the highest work of separation less the cost of its two cuts, which is the potential's less what the bare slabs gain in DFT. Band edges are those of the unstrained bulk crystals in HSE06, plus any spin–orbit shift from r²SCAN in VASP, lined up by the atoms' potentials in each slab's middle, and followed to the interface along any field there.", "check_against_measurements": {"summary": "The valence offsets were compared with published measurements on 103 pairs, whatever face was measured, and the conduction offsets on 40, many of them derived from measured gaps. They were 0.91 and 0.93 eV off (root mean square). Half of the valence offsets were within 0.38 eV, but 19 missed by over 1 eV, and the worst by 3.9 eV. Sorted afterwards, those with a face that is said to be made neutral by a partly filled plane, or with a warning of a field, did no better than predicting no change, and those with a gap of over 6 eV were about 1.2 eV off. The work and the dipole are unchecked. About a fifth of the library was added after this comparison: most of its magnets, ordered alloys and semimetals, every crystal of over 24 atoms, and those with Pr, Nd or a noble gas.", "properties": {"valence offset": {"bar": "missed, with a mean error in a change of 0.92 eV, against a bar of 0.35 and 1.76 for predicting no change", "least_change_taken_as_resolved": "0.95 eV"}, "conduction offset": {"bar": "missed, with a mean error in a change of 0.70 eV, against a bar of 0.35 and 1.42 for predicting no change", "least_change_taken_as_resolved": "0.95 eV"}}}, "known_limit": "Our DFT code often warns that a k-mesh, which is shifted off Γ, lacks the crystal's symmetry. For 107 bulk crystals with that warning, the HSE06 gaps were within 0.1 eV of VASP's. Its effect on the slabs is untested.", "warnings": ["Nothing tests how far the two crystals would react in time, or whether this interface could be grown. Other faces, endings or oxygen contents can give very different values."], "caution": "Some of these results are doubtful; see the notes after them.", "substrate": {"formula": "Ca4Bi2O", "space_group": "I4/mmm", "lattice_lengths_A": [4.722, 4.722, 16.466], "face": "(001)", "cells_in_the_ending": 1, "outer_planes_before_relaxing": "Ca, Bi at 0.4 Å, Ca₂O at 2.7 Å", "on_the_relaxed_bare_face": "each element's outermost atom lies at a depth of 0.0 Å for Ca, 0.2 Å for Bi and 2.5 Å for O", "hse06_gap_eV": 0.92, "r2scan_rvv10_gap_without_spin_orbit_coupling_eV": 1.15, "spin_orbit_coupling_included": true, "bare_ionisation_energy_eV": 3.52, "bare_electron_affinity_eV": 2.6}, "film": {"formula": "TiS3", "space_group": "P2_1/m", "lattice_lengths_A": [4.988, 3.403, 8.81], "face": "(001)", "cells_in_the_ending": 1, "outer_planes_before_relaxing": "S₂, Ti at 1.5 Å, S at 2.4 Å", "on_the_relaxed_bare_face": "each element's outermost atom lies at a depth of 0.0 Å for S and 1.5 Å for Ti", "note": "The lattice lengths are the unstrained crystal's, and the bare levels the strained film's.", "hse06_gap_eV": 1.09, "r2scan_rvv10_gap_without_spin_orbit_coupling_eV": 0.49, "spin_orbit_coupling_included": false, "bare_ionisation_energy_eV": 5.79, "bare_electron_affinity_eV": 4.7}, "fit": "4 cells of TiS₃(001) on 3 of Ca₄Bi₂O(001), with [010] along [1-10], in 66.9 Å² and 159 atoms; the film is strained by +0.4% and −1.9% in the plane and +0.9% along its normal", "values": {"valence_offset_eV": -1.34, "conduction_offset_eV": -1.17, "work_of_separation_J_per_m2": 0.68, "shortest_distance_across_A": 2.8, "interface_dipole_eV": 0.93, "alignment": "a broken gap (type III), with the lower conduction edge in TiS₃ and the higher valence edge in Ca₄Bi₂O"}, "standard_errors": {"valence_offset_eV": 0.2, "conduction_offset_eV": 0.2, "interface_dipole_eV": 0.2}, "definitions": {"valence_offset_eV": "The film's valence edge less the substrate's.", "conduction_offset_eV": "The film's conduction edge less the substrate's.", "work_of_separation_J_per_m2": "The energy to part the interface into two relaxed slabs, with the film still strained.", "shortest_distance_across_A": "The shortest distance between an atom of the substrate and one of the film.", "interface_dipole_eV": "How far joining raises the film's levels against the substrate's, from where a common vacuum level puts them.", "standard_errors": "Rough allowances for tied endings, a field in a slab, charge in r²SCAN's bands or a semimetal's gap on the k-mesh. They aren't statistical, and leave out the method's own error."}, "search": ["the learned potential PET-MAD, with D3's dispersion, relaxed 32 placings, and has a work of separation of 0.79 J/m² for this one", "Ca₄Bi₂O ends, before relaxing and in one cell of its face, in Ca, Bi at 0.4 Å, Ca₂O at 2.7 Å", "TiS₃ ends, before relaxing and in one cell of its face, in S₂, Ti at 1.5 Å, S at 2.4 Å"], "other_endings": [], "bonding": "shortest distance across 2.80 Å (S–Ca, the film's atom first); contacts within 1.17 times their covalent radii and 0.7 Å of both atoms' shortest: S–Ca 17.9 per nm² at 2.80–3.21 Å", "structure": {"cell_A": [[4.722, 4.722, 0.0], [-9.444, 4.722, 0.0], [0.0, 0.0, 61.44]], "symbols": "Ca Bi Ca Ca O Bi Ca Ca Bi Ca Ca O Bi Ca Ca Bi Ca Ca O Bi Ca Ca Bi Ca Ca O Bi Ca Ca Bi Ca Ca O Bi Ca Ca Bi Ca Ca O Bi Ca Ca Bi Ca Ca O Bi Ca Ca Bi Ca Ca O Bi Ca Ca Bi Ca Ca O Bi Ca S S Ti S S Ti S S S S Ti S S Ti S S S S Ti S S Ti S S S S Ti S S Ti S S S S Ti S S Ti S S S S Ti S S Ti S S S S Ti S S Ti S S S S Ti S S Ti S S S S Ti S S Ti S S S S Ti S S Ti S S S S Ti S S Ti S S S S Ti S S Ti S S", "substrate_atoms": 63, "positions_from_the_learned_potential_A": [[-4.72, 4.72, 6.73], [-2.37, 7.08, 6.88], [-2.36, 4.72, 9.26], [-4.72, 7.08, 9.26], [-4.72, 4.72, 9.2], [-2.36, 7.08, 11.58], [-4.72, 4.72, 11.95], [-2.36, 7.08, 14.81], [-4.72, 4.72, 15.18], [-4.72, 7.08, 17.5], [-2.36, 4.72, 17.5], [-2.36, 7.08, 17.5], [-4.72, 4.72, 19.81], [-2.36, 7.08, 20.18], [-4.72, 4.72, 23.04], [-2.36, 7.08, 23.41], [-2.36, 4.72, 25.78], [-4.72, 7.08, 25.74], [-4.73, 4.72, 25.38], [-2.39, 7.07, 28.04], [-5.06, 4.73, 29.21], [4.72, 4.72, 6.73], [2.36, 2.36, 6.88], [-7.09, 4.72, 9.26], [-0.0, 2.36, 9.26], [-4.72, 9.44, 9.2], [2.36, 2.36, 11.58], [0.0, 0.0, 11.95], [2.36, 2.36, 14.81], [0.0, 0.0, 15.18], [-0.0, 2.36, 17.5], [-7.08, 4.72, 17.5], [2.36, 2.36, 17.5], [0.0, 0.0, 19.81], [2.36, 2.36, 20.18], [0.0, 0.0, 23.04], [2.36, 2.36, 23.41], [-7.09, 4.71, 25.73], [-0.0, 2.36, 25.74], [-4.72, 9.44, 25.36], [-7.08, 7.07, 28.01], [-4.72, 9.43, 29.38], [-0.0, 4.72, 6.73], [-2.37, 2.36, 6.88], [2.36, 4.72, 9.26], [-0.0, 7.08, 9.26], [-0.0, 4.72, 9.2], [-2.36, 2.36, 11.58], [-0.0, 4.72, 11.95], [-2.36, 2.36, 14.81], [-0.0, 4.72, 15.18], [-0.0, 7.08, 17.5], [2.36, 4.72, 17.5], [-2.36, 2.36, 17.5], [-0.0, 4.72, 19.81], [-2.36, 2.36, 20.18], [-0.0, 4.72, 23.04], [-2.36, 2.36, 23.41], [2.37, 4.73, 25.73], [-4.72, 2.36, 25.76], [0.01, 4.72, 25.38], [-2.34, 2.38, 28.04], [0.37, 4.7, 29.23], [-3.51, 8.21, 54.7], [-0.9, 0.87, 54.71], [1.93, 5.13, 53.19], [-5.74, 8.08, 52.3], [-1.61, 1.59, 51.42], [-4.56, 9.26, 50.53], [2.99, 4.09, 49.02], [-5.03, 7.36, 48.99], [-1.51, 1.51, 45.92], [-0.08, 0.06, 45.9], [2.74, 4.32, 44.39], [-4.94, 7.27, 43.5], [-0.8, 0.78, 42.6], [-3.75, 8.45, 41.71], [-5.65, 8.0, 40.2], [1.68, 5.37, 40.18], [-0.7, 0.7, 37.1], [-4.0, 8.69, 37.09], [-5.9, 8.24, 35.57], [1.77, 5.31, 34.67], [-4.72, 9.42, 33.8], [-1.83, 1.77, 32.84], [-4.87, 7.21, 31.38], [2.6, 4.48, 31.41], [0.03, 4.67, 54.7], [-2.08, 6.77, 54.71], [-3.97, 6.31, 53.19], [-2.2, 4.53, 52.3], [-2.79, 7.49, 51.42], [-1.02, 5.72, 50.53], [-2.92, 5.27, 49.02], [-1.49, 3.81, 48.99], [-2.69, 7.41, 45.92], [-1.27, 5.96, 45.9], [-3.16, 5.5, 44.39], [-1.39, 3.73, 43.5], [-1.98, 6.68, 42.6], [-0.21, 4.91, 41.71], [-2.11, 4.46, 40.2], [-4.23, 6.55, 40.18], [-1.88, 6.6, 37.1], [-0.46, 5.15, 37.09], [-2.36, 4.7, 35.57], [-4.14, 6.48, 34.64], [-1.2, 5.87, 33.82], [-2.9, 7.65, 32.85], [-1.31, 3.72, 31.38], [-3.41, 5.69, 31.38], [-5.87, 5.85, 54.7], [1.46, 3.23, 54.71], [-0.43, 2.77, 53.19], [-8.1, 5.72, 52.3], [0.75, 3.95, 51.42], [-6.92, 6.9, 50.53], [0.63, 1.73, 49.02], [-7.39, 4.99, 48.99], [0.85, 3.87, 45.92], [2.28, 2.42, 45.9], [0.38, 1.96, 44.39], [-7.3, 4.91, 43.5], [1.56, 3.14, 42.6], [-6.11, 6.09, 41.71], [-8.01, 5.64, 40.2], [-0.69, 3.01, 40.18], [1.66, 3.06, 37.1], [-6.36, 6.33, 37.09], [-8.26, 5.88, 35.57], [-0.58, 2.93, 34.64], [-7.08, 7.06, 33.81], [0.61, 4.17, 32.87], [-7.32, 4.93, 31.41], [0.14, 2.21, 31.38], [-2.33, 2.31, 54.7], [-4.44, 4.41, 54.71], [-6.33, 3.95, 53.19], [0.16, 6.9, 52.3], [-5.15, 5.13, 51.42], [-3.38, 3.35, 50.53], [-5.28, 2.91, 49.02], [0.87, 6.18, 48.99], [-5.05, 5.05, 45.92], [-3.63, 3.6, 45.9], [-5.53, 3.14, 44.39], [0.97, 6.09, 43.5], [-4.34, 4.32, 42.6], [-2.57, 2.55, 41.71], [0.25, 6.82, 40.2], [-6.59, 4.19, 40.18], [-4.25, 4.24, 37.1], [-2.82, 2.79, 37.09], [0.0, 7.06, 35.57], [-6.49, 4.1, 34.67], [-3.53, 3.54, 33.83], [-5.33, 5.25, 32.87], [0.77, 6.33, 31.49], [-5.5, 3.1, 31.49]], "relaxed_positions_A": [[-4.72, 4.72, 6.73], [-2.37, 7.08, 6.88], [-2.36, 4.72, 9.26], [-4.72, 7.08, 9.26], [-4.72, 4.72, 9.2], [-2.36, 7.08, 11.58], [-4.72, 4.72, 11.95], [-2.36, 7.08, 14.81], [-4.72, 4.72, 15.18], [-4.72, 7.08, 17.5], [-2.36, 4.72, 17.5], [-2.36, 7.08, 17.5], [-4.72, 4.72, 19.81], [-2.36, 7.08, 20.18], [-4.72, 4.72, 23.04], [-2.36, 7.08, 23.41], [-2.36, 4.72, 25.76], [-4.72, 7.08, 25.72], [-4.72, 4.72, 25.38], [-2.4, 7.06, 28.08], [-5.13, 4.79, 29.3], [4.72, 4.72, 6.73], [2.36, 2.36, 6.88], [-7.09, 4.72, 9.26], [-0.0, 2.36, 9.26], [-4.72, 9.44, 9.2], [2.36, 2.36, 11.58], [0.0, 0.0, 11.95], [2.36, 2.36, 14.81], [0.0, 0.0, 15.18], [0.0, 2.36, 17.5], [-7.08, 4.72, 17.5], [2.36, 2.36, 17.5], [0.0, 0.0, 19.81], [2.36, 2.36, 20.18], [0.0, 0.0, 23.04], [2.36, 2.36, 23.41], [-7.09, 4.72, 25.72], [0.0, 2.36, 25.72], [-4.72, 9.44, 25.36], [-7.08, 7.08, 28.03], [-4.72, 9.43, 29.46], [-0.0, 4.72, 6.73], [-2.37, 2.36, 6.88], [2.36, 4.72, 9.26], [-0.0, 7.08, 9.26], [-0.0, 4.72, 9.2], [-2.36, 2.36, 11.58], [0.0, 4.72, 11.95], [-2.36, 2.36, 14.81], [0.0, 4.72, 15.18], [0.0, 7.08, 17.5], [2.36, 4.72, 17.5], [-2.36, 2.36, 17.5], [0.0, 4.72, 19.81], [-2.36, 2.36, 20.18], [0.0, 4.72, 23.04], [-2.36, 2.36, 23.41], [2.37, 4.73, 25.72], [-4.72, 2.36, 25.75], [0.0, 4.72, 25.38], [-2.32, 2.37, 28.08], [0.41, 4.64, 29.3], [-3.51, 8.22, 54.73], [-0.9, 0.88, 54.73], [1.93, 5.14, 53.22], [-5.74, 8.09, 52.33], [-1.61, 1.6, 51.44], [-4.56, 9.27, 50.55], [2.98, 4.1, 49.05], [-5.04, 7.37, 49.02], [-1.52, 1.52, 45.94], [-0.09, 0.07, 45.93], [2.73, 4.34, 44.42], [-4.94, 7.28, 43.53], [-0.81, 0.79, 42.63], [-3.76, 8.46, 41.74], [-5.65, 8.01, 40.23], [1.67, 5.38, 40.21], [-0.71, 0.71, 37.13], [-4.0, 8.7, 37.11], [-5.9, 8.25, 35.6], [1.77, 5.31, 34.7], [-4.72, 9.43, 33.82], [-1.82, 1.76, 32.88], [-4.88, 7.22, 31.38], [2.59, 4.48, 31.42], [0.03, 4.68, 54.73], [-2.08, 6.78, 54.73], [-3.98, 6.32, 53.22], [-2.2, 4.55, 52.33], [-2.79, 7.5, 51.44], [-1.02, 5.73, 50.55], [-2.92, 5.28, 49.05], [-1.5, 3.83, 49.02], [-2.7, 7.42, 45.94], [-1.27, 5.97, 45.93], [-3.17, 5.52, 44.42], [-1.4, 3.74, 43.53], [-1.99, 6.7, 42.63], [-0.21, 4.92, 41.74], [-2.11, 4.47, 40.23], [-4.23, 6.56, 40.21], [-1.89, 6.62, 37.13], [-0.46, 5.16, 37.11], [-2.36, 4.71, 35.6], [-4.14, 6.48, 34.67], [-1.19, 5.88, 33.84], [-2.9, 7.66, 32.88], [-1.34, 3.71, 31.4], [-3.38, 5.72, 31.4], [-5.87, 5.86, 54.73], [1.46, 3.24, 54.73], [-0.44, 2.78, 53.22], [-8.11, 5.73, 52.33], [0.75, 3.96, 51.44], [-6.92, 6.91, 50.55], [0.62, 1.74, 49.05], [-7.4, 5.01, 49.02], [0.85, 3.88, 45.94], [2.27, 2.43, 45.93], [0.37, 1.97, 44.42], [-7.3, 4.92, 43.53], [1.55, 3.15, 42.63], [-6.12, 6.1, 41.74], [-8.02, 5.65, 40.23], [-0.69, 3.02, 40.21], [1.65, 3.07, 37.13], [-6.36, 6.34, 37.11], [-8.26, 5.89, 35.6], [-0.58, 2.93, 34.67], [-7.08, 7.07, 33.83], [0.61, 4.16, 32.9], [-7.32, 4.95, 31.42], [0.15, 2.21, 31.38], [-2.33, 2.32, 54.73], [-4.44, 4.42, 54.73], [-6.34, 3.96, 53.22], [0.16, 6.91, 52.33], [-5.15, 5.14, 51.44], [-3.38, 3.37, 50.55], [-5.28, 2.92, 49.05], [0.86, 6.19, 49.02], [-5.06, 5.06, 45.94], [-3.63, 3.61, 45.93], [-5.53, 3.16, 44.42], [0.96, 6.1, 43.53], [-4.35, 4.33, 42.63], [-2.58, 2.56, 41.74], [0.25, 6.83, 40.23], [-6.59, 4.2, 40.21], [-4.25, 4.25, 37.13], [-2.82, 2.8, 37.11], [-0.0, 7.07, 35.6], [-6.49, 4.11, 34.7], [-3.53, 3.55, 33.84], [-5.33, 5.27, 32.89], [0.79, 6.31, 31.52], [-5.51, 3.11, 31.51]], "largest_force_eV_per_A": 0.017}, "notes_on_the_results": {"warnings": ["The slab of Ca₄Bi₂O carries a field, by which its levels are put 0.35 eV higher at the interface than in its middle. The values are less sure for that.", "In r²SCAN's narrower gaps the two crystals' bands overlap, so charge that passes between them may make the offsets too small.", "The crystals have begun to react or mix, and the values include that. These atoms have lost at least half of their shortest bonds to their own crystal, and are bonded to the other: 3 Ca of Ca₄Bi₂O (from O to S)."]}, "run_times": ["structure search with the learned potential PET-MAD and D3 (159 atoms): 190 s on 16 vCPUs (AMD EPYC).", "r²SCAN+rVV10 potentials and edges of a bulk crystal in our DFT code, 2 runs (7 to 8 atoms): 4 to 9 s each on 16 vCPUs (AMD EPYC, Intel Xeon).", "HSE06 band edges of a bulk crystal in our DFT code, 2 runs (7 to 8 atoms): 6 to 7 s each on 16 vCPUs (AMD EPYC).", "r²SCAN+rVV10 relaxation of a slab in our DFT code, 3 runs (63 to 159 atoms): 84 to 797 s each on 16 vCPUs (AMD EPYC).", "r²SCAN+rVV10 single point of a slab in our DFT code, 3 runs (63 to 159 atoms): 33 to 232 s each on 16 vCPUs (AMD EPYC)."]}